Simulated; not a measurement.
{"material": "Pca2₁ PtGeSe(010) on P4/nmm LaCuOS(001)", "family": "junctions of semiconductors and insulators", "design": {"substrate": "LaCuOS", "film": "PtGeSe", "fit": 1}, "method": "One abrupt interface between two stoichiometric slabs in vacuum, at 0 K, with the film strained to the substrate. Indices are on the axes of each space group's standard setting. Each crystal was relaxed beforehand in r²SCAN+rVV10 in VASP. The learned potential PET-MAD ranked its faces and endings, and with D3 chose the arrangement, and but for magnetic metals and some other magnets set the film's thinning and inner displacements and each slab's far face, which DFT holds as they are. r²SCAN+rVV10 in our DFT code (PAW, 480 eV, dipole correction) relaxed up to 6 Å on each side of the interface, and the same atoms of each slab alone, for up to three pairs of endings. The values are those of the pair with the highest work of separation less the cost of its two cuts, which is the potential's less what the bare slabs gain in DFT. Band edges are those of the unstrained bulk crystals in HSE06, plus any spin–orbit shift from r²SCAN in VASP, lined up by the atoms' potentials in each slab's middle, and followed to the interface along any field there.", "check_against_measurements": {"summary": "The valence offsets were compared with published measurements on 103 pairs, whatever face was measured, and the conduction offsets on 40, many of them derived from measured gaps. They were 0.91 and 0.93 eV off (root mean square). Half of the valence offsets were within 0.38 eV, but 19 missed by over 1 eV, and the worst by 3.9 eV. Sorted afterwards, those with a face that is said to be made neutral by a partly filled plane, or with a warning of a field, did no better than predicting no change, and those with a gap of over 6 eV were about 1.2 eV off. The work and the dipole are unchecked. About a fifth of the library was added after this comparison: most of its magnets, ordered alloys and semimetals, every crystal of over 24 atoms, and those with Pr, Nd or a noble gas.", "properties": {"valence offset": {"bar": "missed, with a mean error in a change of 0.92 eV, against a bar of 0.35 and 1.76 for predicting no change", "least_change_taken_as_resolved": "0.95 eV"}, "conduction offset": {"bar": "missed, with a mean error in a change of 0.70 eV, against a bar of 0.35 and 1.42 for predicting no change", "least_change_taken_as_resolved": "0.95 eV"}}}, "warnings": ["Nothing tests how far the two crystals would react in time, or whether this interface could be grown. Other faces, endings or oxygen contents can give very different values."], "caution": "Some of these results are doubtful; see the notes after them.", "substrate": {"formula": "LaCuOS", "space_group": "P4/nmm", "lattice_lengths_A": [3.965, 3.965, 8.464], "face": "(001)", "cells_in_the_ending": 1, "outer_planes_before_relaxing": "Cu, S at 1.3 Å, La at 3.0 Å (the cut goes through a plane of Cu₂, and leaves it partly filled, with Cu)", "on_the_relaxed_bare_face": "each element's outermost atom lies at a depth of 0.0 Å for Cu, 0.8 Å for S, 2.5 Å for La and 3.8 Å for O", "hse06_gap_eV": 2.86, "r2scan_rvv10_gap_without_spin_orbit_coupling_eV": 1.91, "spin_orbit_coupling_included": true, "bare_ionisation_energy_eV": 5.01, "bare_electron_affinity_eV": 2.15}, "film": {"formula": "PtGeSe", "space_group": "Pca2_1", "lattice_lengths_A": [6.037, 6.093, 6.01], "face": "(010)", "cells_in_the_ending": 1, "outer_planes_before_relaxing": "Se₂, Pt₂ at 0.8 Å, Ge₂ at 1.5 Å, Ge₂ at 3.0 Å", "on_the_relaxed_bare_face": "each element's outermost atom lies at a depth of 0.0 Å for Se, 0.8 Å for Pt and 1.2 Å for Ge", "note": "The lattice lengths are the unstrained crystal's, and the bare levels the strained film's.", "hse06_gap_eV": 0.9, "r2scan_rvv10_gap_without_spin_orbit_coupling_eV": 0.67, "spin_orbit_coupling_included": true, "bare_ionisation_energy_eV": 5.83, "bare_electron_affinity_eV": 4.94}, "fit": "2 cells of PtGeSe(010) on 5 of LaCuOS(001), with [10-1] along [120], in 78.6 Å² and 216 atoms; the film is strained by +4.3% and +3.8% in the plane and −2.2% along its normal", "values": {"valence_offset_eV": 0.11, "conduction_offset_eV": -1.85, "work_of_separation_J_per_m2": 0.96, "shortest_distance_across_A": 2.33, "interface_dipole_eV": 0.93, "alignment": "between types I and II, as the two valence edges are nearly level"}, "standard_errors": {}, "definitions": {"valence_offset_eV": "The film's valence edge less the substrate's.", "conduction_offset_eV": "The film's conduction edge less the substrate's.", "work_of_separation_J_per_m2": "The energy to part the interface into two relaxed slabs, with the film still strained.", "shortest_distance_across_A": "The shortest distance between an atom of the substrate and one of the film.", "interface_dipole_eV": "How far joining raises the film's levels against the substrate's, from where a common vacuum level puts them."}, "search": ["the learned potential PET-MAD, with D3's dispersion, relaxed 32 placings, and has a work of separation of 1.17 J/m² for this one", "LaCuOS ends, before relaxing and in one cell of its face, in Cu, S at 1.3 Å, La at 3.0 Å (the cut goes through a plane of Cu₂, and leaves it partly filled, with Cu)", "PtGeSe ends, before relaxing and in one cell of its face, in Se₂, Pt₂ at 0.8 Å, Ge₂ at 1.5 Å, Ge₂ at 3.0 Å"], "other_endings": [], "bonding": "shortest distance across 2.33 Å (Se–Cu, the film's atom first); contacts within 1.17 times their covalent radii and 0.7 Å of both atoms' shortest: Se–Cu 6.4 per nm² at 2.33–2.64 Å, Pt–Cu 3.8 per nm² at 2.72–3.07 Å, Ge–Cu 1.3 per nm² at 2.82 Å", "structure": {"cell_A": [[3.965, 7.929, 0.0], [-7.929, 3.965, 0.0], [0.0, 0.0, 64.0]], "symbols": "Cu S La O O La S Cu Cu S La O O La S Cu Cu S La O O La S Cu Cu S La O O La S Cu Cu S La O O La S Cu Cu S La O O La S Cu Cu S La O O La S Cu Cu S La O O La S Cu Cu S La O O La S Cu Cu S La O O La S Cu Cu S La O O La S Cu Cu S La O O La S Cu Cu S La O O La S Cu Cu S La O O La S Cu Cu S La O O La S Cu Se Se Pt Pt Ge Ge Ge Ge Pt Pt Se Se Se Se Pt Pt Ge Ge Ge Ge Pt Pt Se Se Se Se Pt Pt Ge Ge Ge Ge Pt Pt Se Se Se Se Pt Pt Ge Ge Ge Ge Pt Pt Se Se Se Se Pt Pt Ge Ge Ge Ge Pt Pt Se Se Se Se Pt Pt Ge Ge Ge Ge Pt Pt Se Se Se Se Pt Pt Ge Ge Ge Ge Pt Pt Se Se Se Se Pt Pt Ge Ge Ge Ge Pt Pt Se Se", "substrate_atoms": 120, "positions_from_the_learned_potential_A": [[-3.97, 3.95, 7.75], [-3.96, 5.94, 8.54], [-1.98, 3.97, 10.29], [-3.96, 3.96, 11.53], [-1.98, 5.95, 11.55], [-3.96, 5.95, 12.81], [-1.98, 3.96, 14.4], [-3.96, 3.96, 15.75], [-1.98, 5.95, 15.75], [-3.96, 5.95, 17.1], [-1.98, 3.96, 18.71], [-3.96, 3.96, 19.98], [-1.98, 5.95, 19.98], [-3.96, 5.95, 21.25], [-1.98, 3.96, 22.86], [-3.96, 3.96, 24.21], [-1.98, 5.95, 24.21], [-3.96, 5.95, 25.56], [-1.99, 3.96, 27.21], [-3.95, 3.97, 28.45], [-1.98, 5.95, 28.48], [-3.95, 5.95, 29.75], [-2.03, 3.97, 31.5], [-1.76, 5.91, 32.67], [-3.97, 7.92, 7.75], [-3.96, 9.9, 8.54], [-1.98, 7.93, 10.29], [-3.96, 7.93, 11.53], [-1.98, 9.91, 11.55], [-3.96, 9.91, 12.81], [-1.98, 7.93, 14.4], [-3.96, 7.93, 15.75], [-1.98, 9.91, 15.75], [-3.96, 9.91, 17.1], [-1.98, 7.93, 18.71], [-3.96, 7.93, 19.98], [-1.98, 9.91, 19.98], [-3.96, 9.91, 21.25], [-1.98, 7.93, 22.86], [-3.96, 7.93, 24.21], [-1.98, 9.91, 24.21], [-3.96, 9.91, 25.56], [-1.98, 7.93, 27.22], [-3.94, 7.93, 28.43], [-1.97, 9.9, 28.47], [-3.98, 9.91, 29.72], [-2.01, 7.92, 31.55], [-1.96, 9.97, 32.41], [3.96, 7.92, 7.75], [0.0, 1.97, 8.54], [-5.94, 3.97, 10.29], [-7.93, 3.96, 11.53], [-5.95, 5.95, 11.55], [0.0, 1.98, 12.81], [-5.95, 3.96, 14.4], [0.0, 0.0, 15.75], [-5.95, 5.95, 15.75], [0.0, 1.98, 17.1], [-5.95, 3.96, 18.71], [0.0, 0.0, 19.98], [-5.95, 5.95, 19.98], [0.0, 1.98, 21.25], [-5.95, 3.96, 22.86], [0.0, 0.0, 24.21], [-5.95, 5.95, 24.21], [0.0, 1.98, 25.56], [-5.94, 3.96, 27.23], [3.96, 7.93, 28.39], [-5.94, 5.95, 28.45], [-0.01, 1.97, 29.72], [-5.99, 3.99, 31.18], [-5.91, 5.96, 32.21], [-0.01, 3.95, 7.75], [0.0, 5.94, 8.54], [-5.94, 7.93, 10.29], [0.0, 3.96, 11.53], [1.98, 5.95, 11.55], [0.0, 5.95, 12.81], [1.98, 3.96, 14.4], [0.0, 3.96, 15.75], [1.98, 5.95, 15.75], [0.0, 5.95, 17.1], [1.98, 3.96, 18.71], [0.0, 3.96, 19.98], [1.98, 5.95, 19.98], [0.0, 5.95, 21.25], [1.98, 3.96, 22.86], [0.0, 3.96, 24.21], [1.98, 5.95, 24.21], [0.0, 5.95, 25.56], [-5.95, 7.92, 27.22], [-0.02, 3.96, 28.42], [1.97, 5.95, 28.43], [0.0, 5.93, 29.75], [1.97, 4.0, 31.17], [1.86, 5.91, 32.38], [-0.01, 7.92, 7.75], [0.0, 9.9, 8.54], [1.98, 7.93, 10.29], [0.0, 7.93, 11.53], [-1.98, 1.98, 11.55], [-3.96, 1.98, 12.81], [1.98, 7.93, 14.4], [0.0, 7.93, 15.75], [-1.98, 1.98, 15.75], [-3.96, 1.98, 17.1], [1.98, 7.93, 18.71], [0.0, 7.93, 19.98], [-1.98, 1.98, 19.98], [-3.96, 1.98, 21.25], [1.98, 7.93, 22.86], [0.0, 7.93, 24.21], [-1.98, 1.98, 24.21], [-3.96, 1.98, 25.56], [1.96, 7.93, 27.21], [-0.01, 7.93, 28.47], [-2.0, 1.98, 28.47], [-3.96, 1.98, 29.75], [2.13, 7.86, 31.3], [-2.1, 1.92, 32.36], [-0.24, 1.89, 56.25], [-2.73, 4.36, 56.24], [-6.69, 3.88, 55.46], [-2.72, 1.9, 55.46], [-1.27, 9.79, 54.99], [1.29, 7.33, 54.99], [0.23, 0.47, 53.3], [-2.25, 2.95, 53.3], [0.19, 2.91, 52.7], [-3.68, 4.92, 52.7], [-5.75, 3.47, 52.02], [0.74, 8.93, 52.02], [-0.23, 1.99, 50.32], [-2.78, 4.44, 50.32], [-6.63, 3.91, 49.61], [-2.79, 1.87, 49.61], [-1.27, 9.81, 48.95], [1.27, 7.35, 48.95], [-7.65, 4.38, 47.41], [-2.26, 2.88, 47.41], [0.18, 2.87, 46.74], [-3.65, 4.9, 46.74], [-5.76, 3.46, 46.03], [0.76, 8.92, 46.04], [-0.23, 1.99, 44.37], [-2.78, 4.44, 44.36], [-6.63, 3.91, 43.66], [-2.79, 1.87, 43.66], [-1.27, 9.81, 42.99], [1.27, 7.35, 42.99], [-7.65, 4.38, 41.45], [-2.26, 2.88, 41.45], [0.18, 2.87, 40.79], [-3.65, 4.9, 40.78], [-5.76, 3.46, 40.08], [0.76, 8.92, 40.08], [-0.25, 1.99, 38.39], [-2.78, 4.45, 38.4], [-6.66, 3.92, 37.71], [-2.77, 1.91, 37.72], [-1.25, 9.86, 37.12], [1.24, 7.39, 37.1], [-7.7, 4.36, 35.46], [-2.21, 2.88, 35.46], [0.22, 2.84, 34.92], [-3.62, 4.86, 34.95], [-5.66, 3.35, 34.36], [0.76, 8.88, 34.24], [-2.22, 7.84, 56.25], [-4.71, 10.31, 56.24], [-0.74, 5.87, 55.46], [-4.7, 7.85, 55.46], [0.71, 3.84, 54.99], [-4.66, 5.35, 54.99], [-1.75, 6.42, 53.3], [-4.23, 8.89, 53.3], [-1.79, 8.86, 52.7], [2.27, 6.91, 52.7], [0.19, 5.45, 52.02], [-5.21, 6.95, 52.02], [-2.22, 7.94, 50.32], [3.16, 6.42, 50.32], [-0.68, 5.89, 49.61], [-4.77, 7.82, 49.61], [0.71, 3.87, 48.95], [-4.68, 5.36, 48.95], [-1.7, 6.36, 47.41], [-4.25, 8.82, 47.41], [-1.8, 8.81, 46.74], [2.29, 6.88, 46.74], [0.19, 5.44, 46.03], [-5.19, 6.94, 46.04], [-2.22, 7.94, 44.37], [3.16, 6.42, 44.36], [-0.68, 5.89, 43.66], [-4.77, 7.82, 43.66], [0.71, 3.87, 42.99], [-4.68, 5.36, 42.99], [-1.7, 6.36, 41.45], [-4.25, 8.82, 41.45], [-1.8, 8.81, 40.79], [2.29, 6.88, 40.78], [0.19, 5.44, 40.08], [-5.19, 6.94, 40.08], [-2.23, 7.93, 38.39], [3.16, 6.43, 38.39], [-0.69, 5.9, 37.69], [-4.76, 7.86, 37.69], [0.73, 3.91, 37.11], [-4.71, 5.41, 37.12], [-1.72, 6.37, 35.43], [-4.23, 8.86, 35.41], [-1.77, 8.81, 34.92], [2.25, 6.87, 34.89], [0.24, 5.33, 34.11], [-5.2, 6.75, 34.3]], "relaxed_positions_A": [[-3.97, 3.95, 7.75], [-3.96, 5.94, 8.54], [-1.98, 3.97, 10.29], [-3.96, 3.96, 11.53], [-1.98, 5.95, 11.55], [-3.96, 5.95, 12.81], [-1.98, 3.96, 14.4], [-3.96, 3.96, 15.75], [-1.98, 5.95, 15.75], [-3.96, 5.95, 17.1], [-1.98, 3.96, 18.71], [-3.96, 3.96, 19.98], [-1.98, 5.95, 19.98], [-3.96, 5.95, 21.25], [-1.98, 3.96, 22.86], [-3.96, 3.96, 24.21], [-1.98, 5.95, 24.21], [-3.96, 5.95, 25.56], [-1.98, 3.95, 27.2], [-3.95, 3.95, 28.45], [-1.97, 5.94, 28.48], [-3.96, 5.94, 29.74], [-2.06, 3.94, 31.6], [-1.87, 5.91, 32.69], [-3.97, 7.92, 7.75], [-3.96, 9.9, 8.54], [-1.98, 7.93, 10.29], [-3.96, 7.93, 11.53], [-1.98, 9.91, 11.55], [-3.96, 9.91, 12.81], [-1.98, 7.93, 14.4], [-3.96, 7.93, 15.75], [-1.98, 9.91, 15.75], [-3.96, 9.91, 17.1], [-1.98, 7.93, 18.71], [-3.96, 7.93, 19.98], [-1.98, 9.91, 19.98], [-3.96, 9.91, 21.25], [-1.98, 7.93, 22.86], [-3.96, 7.93, 24.21], [-1.98, 9.91, 24.21], [-3.96, 9.91, 25.56], [-1.97, 7.92, 27.2], [-3.94, 7.91, 28.43], [-1.97, 9.9, 28.46], [-3.97, 9.9, 29.73], [-2.01, 7.89, 31.57], [-1.96, 9.91, 32.49], [3.96, 7.92, 7.75], [0.0, 1.97, 8.54], [-5.94, 3.97, 10.29], [-7.93, 3.96, 11.53], [-5.95, 5.95, 11.55], [0.0, 1.98, 12.81], [-5.95, 3.96, 14.4], [0.0, 0.0, 15.75], [-5.95, 5.95, 15.75], [0.0, 1.98, 17.1], [-5.95, 3.96, 18.71], [0.0, 0.0, 19.98], [-5.95, 5.95, 19.98], [0.0, 1.98, 21.25], [-5.95, 3.96, 22.86], [0.0, 0.0, 24.21], [-5.95, 5.95, 24.21], [0.0, 1.98, 25.56], [-5.94, 3.96, 27.2], [3.96, 7.92, 28.4], [-5.94, 5.94, 28.44], [0.01, 1.95, 29.73], [-5.99, 3.97, 31.22], [-5.89, 5.93, 32.26], [-0.01, 3.95, 7.75], [0.0, 5.94, 8.54], [-5.94, 7.93, 10.29], [0.0, 3.96, 11.53], [1.98, 5.95, 11.55], [0.0, 5.95, 12.81], [1.98, 3.96, 14.4], [0.0, 3.96, 15.75], [1.98, 5.95, 15.75], [0.0, 5.95, 17.1], [1.98, 3.96, 18.71], [0.0, 3.96, 19.98], [1.98, 5.95, 19.98], [0.0, 5.95, 21.25], [1.98, 3.96, 22.86], [0.0, 3.96, 24.21], [1.98, 5.95, 24.21], [0.0, 5.95, 25.56], [-5.94, 7.92, 27.21], [-0.01, 3.96, 28.45], [1.97, 5.94, 28.45], [0.0, 5.93, 29.74], [1.98, 3.97, 31.21], [1.89, 5.87, 32.41], [-0.01, 7.92, 7.75], [0.0, 9.9, 8.54], [1.98, 7.93, 10.29], [0.0, 7.93, 11.53], [-1.98, 1.98, 11.55], [-3.96, 1.98, 12.81], [1.98, 7.93, 14.4], [0.0, 7.93, 15.75], [-1.98, 1.98, 15.75], [-3.96, 1.98, 17.1], [1.98, 7.93, 18.71], [0.0, 7.93, 19.98], [-1.98, 1.98, 19.98], [-3.96, 1.98, 21.25], [1.98, 7.93, 22.86], [0.0, 7.93, 24.21], [-1.98, 1.98, 24.21], [-3.96, 1.98, 25.56], [1.97, 7.92, 27.21], [-0.0, 7.92, 28.49], [-1.99, 1.97, 28.49], [-3.97, 1.99, 29.74], [2.17, 7.81, 31.39], [-2.07, 1.89, 32.37], [-0.25, 1.96, 56.32], [-2.74, 4.43, 56.31], [-6.7, 3.96, 55.53], [-2.73, 1.97, 55.53], [-1.28, 9.86, 55.06], [1.27, 7.41, 55.06], [0.22, 0.54, 53.37], [-2.26, 3.02, 53.37], [0.18, 2.98, 52.77], [-3.69, 5.0, 52.77], [-5.77, 3.54, 52.09], [0.73, 9.01, 52.09], [-0.24, 2.06, 50.39], [-2.8, 4.51, 50.39], [-6.64, 3.98, 49.69], [-2.8, 1.94, 49.69], [-1.28, 9.88, 49.02], [1.26, 7.42, 49.02], [-7.66, 4.45, 47.48], [-2.27, 2.95, 47.48], [0.17, 2.94, 46.82], [-3.67, 4.97, 46.81], [-5.77, 3.53, 46.11], [0.75, 8.99, 46.11], [-0.24, 2.06, 44.44], [-2.8, 4.51, 44.44], [-6.64, 3.98, 43.73], [-2.8, 1.94, 43.73], [-1.28, 9.88, 43.07], [1.26, 7.42, 43.07], [-7.66, 4.45, 41.52], [-2.27, 2.95, 41.52], [0.17, 2.94, 40.86], [-3.67, 4.97, 40.86], [-5.77, 3.53, 40.15], [0.75, 8.99, 40.15], [-0.26, 2.07, 38.45], [-2.8, 4.52, 38.44], [-6.66, 3.97, 37.76], [-2.78, 1.97, 37.76], [-1.26, 9.93, 37.14], [1.23, 7.45, 37.13], [-7.69, 4.37, 35.52], [-2.21, 2.88, 35.5], [0.23, 2.85, 34.97], [-3.62, 4.87, 34.99], [-5.63, 3.34, 34.41], [0.74, 8.86, 34.27], [-2.23, 7.91, 56.32], [-4.73, 10.38, 56.31], [-0.76, 5.94, 55.53], [-4.72, 7.92, 55.53], [0.7, 3.91, 55.06], [-4.67, 5.42, 55.06], [-1.76, 6.49, 53.37], [-4.24, 8.97, 53.37], [-1.8, 8.93, 52.77], [2.26, 6.98, 52.77], [0.18, 5.52, 52.09], [-5.22, 7.02, 52.09], [-2.23, 8.01, 50.39], [3.15, 6.49, 50.39], [-0.69, 5.96, 49.69], [-4.79, 7.89, 49.69], [0.7, 3.94, 49.02], [-4.69, 5.44, 49.02], [-1.72, 6.43, 47.48], [-4.26, 8.89, 47.48], [-1.82, 8.88, 46.82], [2.28, 6.95, 46.81], [0.18, 5.51, 46.11], [-5.2, 7.01, 46.11], [-2.23, 8.01, 44.44], [3.15, 6.49, 44.44], [-0.69, 5.96, 43.73], [-4.79, 7.89, 43.73], [0.7, 3.94, 43.07], [-4.69, 5.44, 43.07], [-1.72, 6.43, 41.52], [-4.26, 8.89, 41.52], [-1.82, 8.88, 40.86], [2.28, 6.95, 40.86], [0.18, 5.51, 40.15], [-5.2, 7.01, 40.15], [-2.23, 8.01, 38.44], [3.15, 6.5, 38.45], [-0.71, 5.96, 37.72], [-4.78, 7.91, 37.73], [0.71, 3.97, 37.13], [-4.73, 5.47, 37.13], [-1.71, 6.39, 35.47], [-4.23, 8.86, 35.46], [-1.77, 8.83, 34.98], [2.25, 6.88, 34.93], [0.26, 5.33, 34.14], [-5.2, 6.72, 34.34]], "largest_force_eV_per_A": 0.028}, "notes_on_the_results": {"warnings": ["LaCuOS's bare levels, and so the dipole, are those of its partly filled plane, and may be far from a real surface's. So may the line-up, where the crystals hardly bond.", "Alone, the slab of PtGeSe has states deep in its gap, as a face that isn't fully reconstructed does. Its bare levels, the dipole and the work may therefore be far from a real surface's, and so may the line-up where the crystals hardly bond."]}, "run_times": ["structure search with the learned potential PET-MAD and D3 (216 atoms): 431 s on 16 vCPUs (AMD EPYC).", "r²SCAN+rVV10 potentials and edges of a bulk crystal in our DFT code, 2 runs (8 to 12 atoms): 4 to 9 s each on 16 vCPUs (AMD EPYC).", "HSE06 band edges of a bulk crystal in our DFT code, 2 runs (8 to 12 atoms): 9 to 22 s each on 16 vCPUs (AMD EPYC).", "r²SCAN+rVV10 relaxation of a slab in our DFT code, 3 runs (96 to 216 atoms): 145 to 1,063 s each on 16 vCPUs (AMD EPYC).", "r²SCAN+rVV10 single point of a slab in our DFT code (216 atoms): 936 s on 60 vCPUs (Intel Xeon).", "r²SCAN+rVV10 single point of a slab in our DFT code, 2 runs (96 to 120 atoms): 158 to 182 s each on 16 vCPUs (AMD EPYC)."]}